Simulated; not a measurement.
{"material": "Pbcn MgNb₂O₆(100) on Pbca HfO₂(011)", "family": "junctions of semiconductors and insulators", "design": {"substrate": "HfO2 Pbca", "film": "MgNb2O6", "fit": 1}, "method": "One abrupt interface between two stoichiometric slabs in vacuum, at 0 K, with the film strained to the substrate. Indices are on the axes of each space group's standard setting. Each crystal was relaxed beforehand in r²SCAN+rVV10 in VASP. The learned potential PET-MAD ranked its faces and endings, and with D3 chose the arrangement, and but for magnetic metals and some other magnets set the film's thinning and inner displacements and each slab's far face, which DFT holds as they are. r²SCAN+rVV10 in our DFT code (PAW, 480 eV, dipole correction) relaxed up to 6 Å on each side of the interface, and the same atoms of each slab alone, for up to three pairs of endings. The values are those of the pair with the highest work of separation less the cost of its two cuts, which is the potential's less what the bare slabs gain in DFT. Band edges are those of the unstrained bulk crystals in HSE06, plus any spin–orbit shift from r²SCAN in VASP, lined up by the atoms' potentials in each slab's middle, and followed to the interface along any field there.", "check_against_measurements": {"summary": "The valence offsets were compared with published measurements on 103 pairs, whatever face was measured, and the conduction offsets on 40, many of them derived from measured gaps. They were 0.91 and 0.93 eV off (root mean square). Half of the valence offsets were within 0.38 eV, but 19 missed by over 1 eV, and the worst by 3.9 eV. Sorted afterwards, those with a face that is said to be made neutral by a partly filled plane, or with a warning of a field, did no better than predicting no change, and those with a gap of over 6 eV were about 1.2 eV off. The work and the dipole are unchecked. About a fifth of the library was added after this comparison: most of its magnets, ordered alloys and semimetals, every crystal of over 24 atoms, and those with Pr, Nd or a noble gas.", "properties": {"valence offset": {"bar": "missed, with a mean error in a change of 0.92 eV, against a bar of 0.35 and 1.76 for predicting no change", "least_change_taken_as_resolved": "0.95 eV"}, "conduction offset": {"bar": "missed, with a mean error in a change of 0.70 eV, against a bar of 0.35 and 1.42 for predicting no change", "least_change_taken_as_resolved": "0.95 eV"}}}, "warnings": ["Only those faces of MgNb₂O₆ that have small cells were tried, so it may have one of lower energy.", "Nothing tests how far the two crystals would react in time, or whether this interface could be grown. Other faces, endings or oxygen contents can give very different values."], "caution": "Some of these results are doubtful; see the notes after them.", "substrate": {"formula": "HfO2", "space_group": "Pbca", "lattice_lengths_A": [5.037, 9.968, 5.214], "face": "(011)", "cells_in_the_ending": 1, "outer_planes_before_relaxing": "HfO, HfO₂ at 0.4 Å, O₃ at 0.8 Å, HfO at 1.2 Å", "on_the_relaxed_bare_face": "each element's outermost atom lies at a depth of 0.0 Å for O and 0.7 Å for Hf", "hse06_gap_eV": 6.01, "r2scan_rvv10_gap_without_spin_orbit_coupling_eV": 4.88, "spin_orbit_coupling_included": true, "bare_ionisation_energy_eV": 7.67, "bare_electron_affinity_eV": 1.66}, "film": {"formula": "MgNb2O6", "space_group": "Pbcn", "lattice_lengths_A": [14.157, 5.684, 5.014], "face": "(100)", "cells_in_the_ending": 1, "outer_planes_before_relaxing": "Mg, O₄ at 1.2 Å, Nb₂ at 2.3 Å (the cut goes through a plane of Mg₂, and leaves it partly filled, with Mg)", "on_the_relaxed_bare_face": "each element's outermost atom lies at a depth of 0.0 Å for Mg, 0.4 Å for O and 1.6 Å for Nb", "note": "The lattice lengths are the unstrained crystal's, and the bare levels the strained film's.", "hse06_gap_eV": 5.18, "r2scan_rvv10_gap_without_spin_orbit_coupling_eV": 4.09, "spin_orbit_coupling_included": true, "bare_ionisation_energy_eV": 6.66, "bare_electron_affinity_eV": 1.48}, "fit": "2 cells of MgNb₂O₆(100) on 1 of HfO₂(011), with [001] along [100], in 56.7 Å² and 204 atoms; the film is strained by +0.4% and −1.1% in the plane and +0.4% along its normal", "values": {"valence_offset_eV": -0.52, "conduction_offset_eV": -1.34, "work_of_separation_J_per_m2": 2.29, "shortest_distance_across_A": 1.95, "interface_dipole_eV": -1.52, "alignment": "staggered (type II), with the lower conduction edge in MgNb₂O₆ and the higher valence edge in HfO₂"}, "standard_errors": {}, "definitions": {"valence_offset_eV": "The film's valence edge less the substrate's.", "conduction_offset_eV": "The film's conduction edge less the substrate's.", "work_of_separation_J_per_m2": "The energy to part the interface into two relaxed slabs, with the film still strained.", "shortest_distance_across_A": "The shortest distance between an atom of the substrate and one of the film.", "interface_dipole_eV": "How far joining raises the film's levels against the substrate's, from where a common vacuum level puts them."}, "search": ["the learned potential PET-MAD, with D3's dispersion, relaxed 32 placings, and has a work of separation of 2.34 J/m² for this one", "HfO₂ ends, before relaxing and in one cell of its face, in HfO, HfO₂ at 0.4 Å, O₃ at 0.8 Å, HfO at 1.2 Å", "MgNb₂O₆ ends, before relaxing and in one cell of its face, in Mg, O₄ at 1.2 Å, Nb₂ at 2.3 Å (the cut goes through a plane of Mg₂, and leaves it partly filled, with Mg)"], "other_endings": [], "bonding": "shortest distance across 1.95 Å (Mg–O, the film's atom first); contacts within 1.17 times their covalent radii and 0.7 Å of both atoms' shortest: Mg–O 8.8 per nm² at 1.95–2.09 Å, O–Hf 7.1 per nm² at 2.09–2.37 Å", "structure": {"cell_A": [[5.037, 0.0, 0.0], [0.0, 11.249, 0.0], [0.0, 0.0, 53.76]], "symbols": "Hf O Hf O O O O O O Hf O Hf Hf O Hf O O O O O O Hf O Hf Hf O Hf O O O O O O Hf O Hf Hf O Hf O O O O O O Hf O Hf Hf O Hf O O O O O O Hf O Hf Hf O Hf O O O O O O Hf O Hf Hf O Hf O O O O O O Hf O Hf Hf O Hf O O O O O O Hf O Hf Mg O O O O Nb Nb O O O O Nb Nb O O O O Mg Mg O O O O Nb Nb O O O O Nb Nb O O O O Mg Mg O O O O Nb Nb O O O O Nb Nb O O O O Mg Mg O O O O Nb Nb O O O O Nb Nb O O O O Mg Mg O O O O Nb Nb O O O O Nb Nb O O O O Mg Mg O O O O Nb Nb O O O O Nb Nb O O O O Mg", "substrate_atoms": 96, "positions_from_the_learned_potential_A": [[4.28, 10.66, 8.01], [0.53, 0.67, 7.22], [1.38, 4.96, 7.92], [2.39, 6.56, 7.36], [2.56, 3.29, 8.0], [0.1, 3.3, 8.12], [2.68, 9.3, 8.3], [0.12, 8.84, 8.15], [4.64, 5.66, 8.56], [3.68, 7.47, 8.6], [3.07, 0.69, 8.93], [1.3, 1.78, 8.7], [3.85, 3.84, 9.6], [2.06, 5.07, 9.75], [1.35, 9.25, 9.9], [0.37, 11.08, 9.7], [0.03, 7.66, 10.36], [2.56, 7.58, 10.38], [0.06, 2.3, 10.46], [2.56, 2.43, 10.64], [3.1, 10.03, 10.89], [3.75, 0.72, 10.95], [4.47, 5.0, 11.23], [1.21, 6.14, 11.3], [3.83, 8.39, 11.98], [0.64, 9.46, 11.97], [1.23, 2.57, 12.3], [1.88, 4.49, 12.41], [2.51, 0.84, 12.61], [5.02, 0.79, 12.72], [2.51, 6.88, 12.83], [5.02, 6.82, 12.94], [4.37, 3.17, 13.16], [3.75, 5.11, 13.24], [3.18, 9.52, 13.54], [1.29, 10.56, 13.56], [3.75, 1.52, 14.3], [1.86, 2.56, 14.32], [1.29, 6.97, 14.62], [0.66, 8.91, 14.7], [0.01, 5.26, 14.92], [2.53, 5.2, 15.03], [0.01, 0.05, 15.14], [2.53, 11.24, 15.25], [3.18, 7.59, 15.47], [3.81, 9.52, 15.55], [4.37, 2.69, 15.85], [1.23, 3.73, 15.87], [3.81, 5.94, 16.61], [0.66, 6.98, 16.63], [1.23, 0.14, 16.93], [1.86, 2.08, 17.01], [2.51, 9.67, 17.23], [5.02, 9.62, 17.34], [2.51, 4.47, 17.45], [5.02, 4.41, 17.56], [4.37, 0.75, 17.78], [3.75, 2.69, 17.86], [3.18, 7.11, 18.16], [1.29, 8.15, 18.18], [3.75, 10.35, 18.92], [1.86, 0.14, 18.94], [1.29, 4.56, 19.24], [0.66, 6.49, 19.32], [0.01, 2.84, 19.54], [2.53, 2.78, 19.65], [0.01, 8.88, 19.76], [2.53, 8.83, 19.88], [3.16, 5.18, 20.09], [3.8, 7.12, 20.18], [4.38, 0.26, 20.46], [1.22, 1.3, 20.48], [3.81, 3.54, 21.22], [0.62, 4.58, 21.27], [1.23, 8.99, 21.6], [1.9, 10.91, 21.62], [2.47, 7.27, 21.87], [5.01, 7.24, 21.97], [2.51, 2.04, 22.06], [5.03, 1.97, 22.16], [4.44, 9.65, 22.43], [3.77, 0.27, 22.52], [3.05, 4.61, 22.76], [1.25, 5.75, 22.87], [3.71, 7.94, 23.57], [1.95, 9.07, 23.69], [1.4, 2.18, 23.78], [0.52, 3.99, 24.04], [0.1, 0.66, 24.38], [2.56, 0.34, 24.22], [4.94, 6.39, 24.32], [2.48, 6.4, 24.48], [2.99, 2.84, 24.86], [3.72, 4.72, 24.76], [4.73, 8.94, 24.95], [1.17, 10.3, 25.21], [2.75, 1.56, 46.54], [1.92, 3.25, 46.2], [4.42, 2.3, 46.02], [3.8, 5.37, 45.99], [1.38, 0.4, 45.93], [2.44, 4.48, 45.03], [4.98, 1.06, 44.87], [0.79, 4.87, 43.8], [3.31, 0.75, 43.72], [3.35, 3.54, 43.57], [0.86, 2.13, 43.54], [5.0, 3.88, 42.35], [2.49, 1.81, 42.34], [1.59, 3.44, 41.43], [4.11, 2.27, 41.43], [4.19, 5.03, 41.2], [1.67, 0.67, 41.2], [2.49, 4.72, 40.08], [5.01, 0.98, 40.08], [3.32, 0.68, 38.96], [0.79, 5.02, 38.96], [0.88, 2.26, 38.73], [3.4, 3.44, 38.73], [2.5, 1.81, 37.81], [5.02, 3.9, 37.81], [4.16, 2.15, 36.62], [1.64, 3.55, 36.61], [1.64, 0.73, 36.44], [4.15, 4.97, 36.43], [5.02, 1.08, 35.24], [2.5, 4.62, 35.24], [3.4, 0.63, 34.32], [0.88, 5.07, 34.32], [0.79, 2.21, 34.09], [3.31, 3.49, 34.09], [5.01, 3.79, 32.97], [2.49, 1.91, 32.97], [1.67, 3.49, 31.85], [4.19, 2.21, 31.85], [4.11, 5.08, 31.62], [1.59, 0.62, 31.62], [2.49, 4.6, 30.69], [4.98, 1.09, 30.69], [0.82, 4.97, 29.49], [3.35, 0.74, 29.52], [3.32, 3.56, 29.31], [0.81, 2.15, 29.35], [4.99, 3.93, 28.07], [2.41, 1.79, 28.13], [1.49, 3.32, 27.24], [4.05, 2.26, 27.31], [4.28, 4.97, 26.74], [2.01, 0.58, 26.8], [3.72, 1.1, 25.69], [2.75, 7.18, 46.54], [1.92, 8.88, 46.2], [4.42, 7.93, 46.02], [3.8, 11.0, 45.99], [1.38, 6.03, 45.93], [2.44, 10.11, 45.03], [4.98, 6.69, 44.87], [0.79, 10.49, 43.8], [3.31, 6.37, 43.72], [3.35, 9.16, 43.57], [0.86, 7.76, 43.54], [5.0, 9.51, 42.35], [2.49, 7.43, 42.34], [1.59, 9.06, 41.43], [4.11, 7.89, 41.43], [4.19, 10.65, 41.2], [1.67, 6.3, 41.2], [2.49, 10.35, 40.08], [5.01, 6.6, 40.08], [3.32, 6.3, 38.96], [0.79, 10.65, 38.96], [0.88, 7.89, 38.73], [3.4, 9.06, 38.73], [2.5, 7.43, 37.81], [5.02, 9.52, 37.81], [4.16, 7.78, 36.62], [1.64, 9.17, 36.61], [1.64, 6.36, 36.44], [4.15, 10.59, 36.43], [5.02, 6.71, 35.24], [2.5, 10.24, 35.24], [3.4, 6.25, 34.32], [0.88, 10.7, 34.32], [0.79, 7.84, 34.09], [3.31, 9.11, 34.09], [5.01, 9.41, 32.97], [2.49, 7.54, 32.97], [1.67, 9.11, 31.85], [4.19, 7.84, 31.85], [4.11, 10.7, 31.62], [1.59, 6.25, 31.62], [2.47, 10.28, 30.73], [5.03, 6.71, 30.71], [0.87, 10.62, 29.45], [3.38, 6.34, 29.51], [3.33, 9.28, 29.24], [0.86, 7.86, 29.35], [4.98, 9.57, 28.12], [2.53, 7.43, 28.19], [1.5, 8.99, 26.96], [4.14, 7.89, 27.3], [4.6, 10.77, 26.82], [1.72, 6.28, 27.13], [0.53, 7.29, 25.93]], "relaxed_positions_A": [[4.28, 10.66, 8.01], [0.53, 0.67, 7.22], [1.38, 4.96, 7.92], [2.39, 6.56, 7.36], [2.56, 3.29, 8.0], [0.1, 3.3, 8.12], [2.68, 9.3, 8.3], [0.12, 8.84, 8.15], [4.64, 5.66, 8.56], [3.68, 7.47, 8.6], [3.07, 0.69, 8.93], [1.3, 1.78, 8.7], [3.85, 3.84, 9.6], [2.06, 5.07, 9.75], [1.35, 9.25, 9.9], [0.37, 11.08, 9.7], [0.03, 7.66, 10.36], [2.56, 7.58, 10.38], [0.06, 2.3, 10.46], [2.56, 2.43, 10.64], [3.1, 10.03, 10.89], [3.75, 0.72, 10.95], [4.47, 5.0, 11.23], [1.21, 6.14, 11.3], [3.83, 8.39, 11.98], [0.64, 9.46, 11.97], [1.23, 2.57, 12.3], [1.88, 4.49, 12.41], [2.51, 0.84, 12.61], [5.02, 0.79, 12.72], [2.51, 6.88, 12.83], [5.02, 6.82, 12.94], [4.37, 3.17, 13.16], [3.75, 5.11, 13.24], [3.18, 9.52, 13.54], [1.29, 10.56, 13.56], [3.75, 1.52, 14.3], [1.86, 2.56, 14.32], [1.29, 6.97, 14.62], [0.66, 8.91, 14.7], [0.01, 5.26, 14.92], [2.53, 5.2, 15.03], [0.01, 0.05, 15.14], [2.53, 11.24, 15.25], [3.18, 7.59, 15.47], [3.81, 9.52, 15.55], [4.37, 2.69, 15.85], [1.23, 3.73, 15.87], [3.81, 5.94, 16.61], [0.66, 6.98, 16.63], [1.23, 0.14, 16.93], [1.86, 2.08, 17.01], [2.51, 9.67, 17.23], [5.02, 9.62, 17.34], [2.51, 4.47, 17.45], [5.02, 4.41, 17.56], [4.37, 0.75, 17.78], [3.75, 2.69, 17.86], [3.18, 7.11, 18.16], [1.29, 8.15, 18.18], [3.75, 10.35, 18.92], [1.86, 0.14, 18.94], [1.29, 4.56, 19.24], [0.66, 6.49, 19.32], [0.01, 2.84, 19.54], [2.53, 2.78, 19.65], [0.01, 8.88, 19.76], [2.53, 8.83, 19.88], [3.17, 5.18, 20.09], [3.8, 7.12, 20.18], [4.38, 0.27, 20.45], [1.22, 1.3, 20.47], [3.81, 3.53, 21.22], [0.62, 4.57, 21.28], [1.23, 8.99, 21.59], [1.89, 10.91, 21.63], [2.47, 7.27, 21.87], [5.01, 7.23, 21.97], [2.52, 2.04, 22.06], [5.03, 1.97, 22.16], [4.43, 9.64, 22.42], [3.77, 0.27, 22.51], [3.05, 4.6, 22.77], [1.25, 5.75, 22.86], [3.71, 7.93, 23.56], [1.95, 9.06, 23.69], [1.4, 2.18, 23.77], [0.51, 3.99, 24.04], [0.1, 0.65, 24.38], [2.57, 0.33, 24.21], [4.93, 6.38, 24.31], [2.46, 6.4, 24.49], [2.99, 2.83, 24.86], [3.71, 4.72, 24.76], [4.73, 8.94, 24.94], [1.18, 10.3, 25.19], [2.75, 1.54, 46.54], [1.92, 3.24, 46.2], [4.42, 2.29, 46.02], [3.8, 5.36, 45.99], [1.38, 0.39, 45.93], [2.44, 4.47, 45.03], [4.98, 1.05, 44.87], [0.79, 4.86, 43.8], [3.31, 0.74, 43.72], [3.35, 3.53, 43.57], [0.86, 2.12, 43.54], [5.0, 3.87, 42.34], [2.49, 1.8, 42.34], [1.59, 3.43, 41.43], [4.11, 2.25, 41.43], [4.19, 5.02, 41.2], [1.67, 0.66, 41.2], [2.49, 4.71, 40.08], [5.01, 0.97, 40.08], [3.32, 0.66, 38.96], [0.79, 5.01, 38.96], [0.88, 2.25, 38.73], [3.4, 3.43, 38.73], [2.5, 1.79, 37.81], [5.02, 3.88, 37.81], [4.16, 2.14, 36.62], [1.64, 3.54, 36.61], [1.64, 0.72, 36.44], [4.15, 4.95, 36.43], [5.02, 1.07, 35.24], [2.5, 4.61, 35.23], [3.39, 0.62, 34.32], [0.88, 5.06, 34.32], [0.79, 2.2, 34.09], [3.31, 3.48, 34.09], [5.01, 3.78, 32.97], [2.49, 1.9, 32.97], [1.67, 3.47, 31.85], [4.19, 2.2, 31.85], [4.11, 5.07, 31.62], [1.59, 0.61, 31.62], [2.49, 4.6, 30.7], [4.98, 1.08, 30.69], [0.82, 4.97, 29.5], [3.35, 0.73, 29.52], [3.33, 3.55, 29.31], [0.81, 2.15, 29.36], [4.99, 3.92, 28.08], [2.41, 1.79, 28.13], [1.5, 3.33, 27.25], [4.06, 2.25, 27.31], [4.26, 4.96, 26.76], [2.01, 0.57, 26.81], [3.71, 1.1, 25.68], [2.75, 7.17, 46.54], [1.92, 8.86, 46.2], [4.42, 7.92, 46.02], [3.8, 10.99, 45.99], [1.38, 6.02, 45.93], [2.44, 10.1, 45.03], [4.98, 6.68, 44.87], [0.79, 10.48, 43.8], [3.31, 6.36, 43.72], [3.35, 9.15, 43.57], [0.86, 7.75, 43.54], [5.0, 9.5, 42.34], [2.49, 7.42, 42.34], [1.59, 9.05, 41.43], [4.11, 7.88, 41.43], [4.19, 10.64, 41.2], [1.67, 6.28, 41.2], [2.49, 10.34, 40.08], [5.01, 6.59, 40.08], [3.32, 6.29, 38.96], [0.79, 10.64, 38.96], [0.88, 7.88, 38.73], [3.4, 9.05, 38.73], [2.5, 7.42, 37.81], [5.02, 9.51, 37.81], [4.16, 7.77, 36.62], [1.64, 9.16, 36.61], [1.64, 6.35, 36.44], [4.15, 10.58, 36.43], [5.02, 6.7, 35.24], [2.5, 10.23, 35.23], [3.39, 6.24, 34.32], [0.88, 10.69, 34.32], [0.79, 7.83, 34.09], [3.31, 9.1, 34.09], [5.01, 9.4, 32.97], [2.49, 7.52, 32.97], [1.67, 9.1, 31.85], [4.19, 7.83, 31.85], [4.11, 10.69, 31.62], [1.59, 6.24, 31.62], [2.47, 10.27, 30.73], [5.03, 6.7, 30.7], [0.87, 10.61, 29.45], [3.39, 6.33, 29.51], [3.33, 9.27, 29.24], [0.87, 7.85, 29.36], [4.98, 9.56, 28.11], [2.53, 7.42, 28.19], [1.51, 8.98, 26.97], [4.15, 7.87, 27.29], [4.58, 10.77, 26.84], [1.71, 6.27, 27.13], [0.57, 7.3, 25.9]], "largest_force_eV_per_A": 0.046}, "notes_on_the_results": {"warnings": ["MgNb₂O₆'s bare levels, and so the dipole, are those of its partly filled plane, and may be far from a real surface's. So may the line-up, where the crystals hardly bond.", "The joined cell has rearranged, moving an atom of Mg in MgNb₂O₆ by 1.3 Å, and another search could end elsewhere."]}, "run_times": ["structure search with the learned potential PET-MAD and D3 (204 atoms): 811 s on 16 vCPUs (AMD EPYC).", "r²SCAN+rVV10 potentials and edges of a bulk crystal in our DFT code, 2 runs (24 to 36 atoms): 7 to 12 s each on 16 vCPUs (AMD EPYC, Intel Xeon).", "HSE06 band edges of a bulk crystal in our DFT code, 2 runs (24 to 36 atoms): 15 to 25 s each on 60 vCPUs (AMD EPYC).", "r²SCAN+rVV10 relaxation of a slab in our DFT code, 3 runs (96 to 204 atoms): 90 to 747 s each on 16 vCPUs (AMD EPYC).", "r²SCAN+rVV10 single point of a slab in our DFT code, 3 runs (96 to 204 atoms): 44 to 339 s each on 16 vCPUs (AMD EPYC, Intel Xeon)."]}